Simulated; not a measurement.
{"material": "amorphous Si₅₀La₃₀Ta₂₀ oxide", "family": "silicate, aluminate and oxynitride glasses", "design": {"Al": 0, "Mg": 0, "Sr": 0, "La": 30, "Y": 0, "Sc": 0, "Ta": 20, "Ti": 0, "nitrogen": 0}, "nominal_atomic_percent": {"Si": 16.95, "La": 10.17, "Ta": 6.78, "O": 66.1}, "method": "One small cell of this glass, which a learned potential quenched from the melt. r²SCAN in the DFT code relaxed the atoms without spin, in a cell whose volume the potential had set, and HSE06 was run on the result. A gap lies between a cell's highest filled and lowest empty levels at Γ, so tail and defect states count. The formation energy is from the elements' crystals and O₂ and N₂ molecules, with no correction. The quench is many orders of magnitude faster than any real melt's, and the glass has no hydrogen or pores, so a deposited film may be denser or lighter. This composition may crystallise or unmix when it is really melted.", "check_against_measurements": "None of these values has been checked against measurements.", "atoms_in_the_cell": {"La": 8, "O": 55, "Si": 14, "Ta": 6}, "shows_crystalline_order": false, "formation_energy_ev_per_atom": -3.175, "r2scan_gap_ev": 3.718, "hse06_gap_ev": 4.854, "relaxation": {"converged": true, "steps": 11, "energy_change_ev": -0.275, "largest_force_left_ev_per_angstrom": 0.035}, "structure_from_the_learned_potential": {"cubic_cell_side_angstrom": 10.702, "positions_angstrom": {"La": [[8.232, 7.064, 1.376], [2.707, 5.656, 5.666], [4.546, 7.85, 2.501], [5.498, 8.062, 6.947], [9.023, 2.47, 5.096], [8.843, 0.564, 9.709], [9.436, 7.772, 6.198], [2.273, 0.273, 1.134]], "O": [[4.741, 6.865, 4.978], [5.001, 10.589, 6.882], [2.712, 10.018, 5.807], [6.19, 1.413, 2.011], [6.205, 3.855, 1.03], [6.807, 4.586, 8.061], [9.446, 1.299, 7.488], [2.333, 6.583, 3.406], [6.454, 8.409, 1.112], [2.06, 2.838, 9.957], [3.494, 8.991, 8.563], [9.848, 3.927, 6.508], [0.46, 10.261, 10.437], [4.192, 2.321, 0.466], [4.362, 3.081, 2.941], [7.468, 6.469, 5.722], [0.596, 6.083, 6.779], [6.207, 9.646, 3.382], [4.37, 10.116, 1.257], [0.461, 4.071, 0.899], [0.962, 8.074, 1.076], [1.16, 7.908, 9.275], [8.66, 10.625, 4.008], [1.363, 0.539, 7.792], [0.222, 0.552, 5.452], [2.519, 1.192, 3.497], [9.569, 8.483, 2.79], [0.613, 8.525, 4.649], [2.206, 5.432, 10.128], [8.465, 10.515, 1.421], [8.676, 4.518, 1.619], [9.377, 8.248, 10.368], [6.002, 2.317, 7.213], [10.451, 5.982, 2.645], [3.878, 7.403, 0.24], [6.651, 0.023, 10.105], [7.724, 5.385, 10.254], [2.485, 3.635, 4.739], [6.743, 0.916, 5.169], [3.71, 1.161, 8.895], [6.836, 7.245, 8.512], [3.661, 6.496, 7.84], [2.34, 9.232, 2.931], [0.174, 4.355, 8.931], [0.231, 0.044, 2.696], [9.07, 5.988, 8.023], [10.258, 3.311, 3.341], [8.275, 2.67, 10.388], [6.424, 6.201, 2.972], [7.15, 3.851, 4.555], [4.237, 1.792, 5.316], [4.991, 4.584, 6.198], [10.09, 9.506, 7.411], [4.38, 3.698, 8.74], [7.366, 9.126, 5.77]], "Si": [[3.643, 2.577, 9.651], [5.496, 1.249, 6.132], [5.283, 2.681, 1.658], [1.182, 4.209, 10.164], [3.376, 2.483, 4.115], [0.223, 8.639, 10.397], [7.177, 10.144, 4.551], [5.503, 3.827, 7.538], [10.613, 0.285, 7.064], [10.335, 5.01, 7.545], [10.22, 4.393, 2.196], [7.715, 3.951, 0.416], [9.432, 10.119, 2.647], [7.573, 5.85, 8.68]], "Ta": [[0.875, 7.6, 2.918], [6.303, 5.489, 4.719], [1.55, 10.318, 4.351], [6.273, 10.32, 1.157], [3.138, 10.521, 7.661], [2.893, 7.097, 9.444]]}}, "structure_relaxed_by_dft": {"cubic_cell_side_angstrom": 10.702, "positions_angstrom": {"La": [[8.189, 7.076, 1.385], [2.719, 5.662, 5.664], [4.546, 7.816, 2.528], [5.537, 8.037, 6.925], [8.989, 2.504, 5.066], [8.82, 0.561, 9.71], [9.432, 7.777, 6.286], [2.237, 0.189, 1.119]], "O": [[4.708, 6.885, 4.968], [5.006, 10.605, 6.881], [2.698, 10.02, 5.796], [6.216, 1.4, 2.002], [6.244, 3.871, 1.1], [6.772, 4.607, 8.06], [9.473, 1.346, 7.517], [2.345, 6.586, 3.356], [6.411, 8.398, 1.114], [2.077, 2.835, 9.972], [3.415, 9.011, 8.507], [9.832, 3.984, 6.444], [0.408, 10.262, 10.426], [4.251, 2.362, 0.45], [4.37, 3.055, 2.937], [7.395, 6.475, 5.769], [0.648, 6.067, 6.877], [6.21, 9.634, 3.394], [4.367, 10.134, 1.256], [0.468, 4.094, 0.892], [1.016, 8.125, 1.07], [1.137, 7.933, 9.25], [8.66, 10.629, 3.991], [1.371, 0.504, 7.788], [0.22, 0.516, 5.471], [2.492, 1.186, 3.52], [9.55, 8.462, 2.77], [0.615, 8.507, 4.645], [2.18, 5.428, 10.052], [8.432, 10.468, 1.409], [8.697, 4.541, 1.65], [9.393, 8.196, 10.391], [6.007, 2.333, 7.192], [10.488, 5.994, 2.655], [3.851, 7.449, 0.16], [6.624, 0.014, 10.116], [7.721, 5.367, 10.262], [2.496, 3.641, 4.714], [6.758, 0.913, 5.171], [3.703, 1.128, 8.975], [6.923, 7.267, 8.516], [3.732, 6.555, 7.826], [2.367, 9.216, 2.965], [0.143, 4.244, 8.916], [0.214, 10.698, 2.712], [9.085, 5.95, 8.044], [10.305, 3.324, 3.34], [8.299, 2.674, 10.433], [6.4, 6.249, 2.987], [7.155, 3.885, 4.535], [4.236, 1.793, 5.312], [4.976, 4.582, 6.163], [10.06, 9.536, 7.457], [4.344, 3.68, 8.687], [7.41, 9.131, 5.773]], "Si": [[3.657, 2.585, 9.661], [5.507, 1.251, 6.115], [5.32, 2.67, 1.668], [1.173, 4.19, 10.148], [3.371, 2.477, 4.107], [0.216, 8.636, 10.392], [7.191, 10.144, 4.549], [5.487, 3.841, 7.506], [10.601, 0.305, 7.081], [10.346, 4.978, 7.55], [10.245, 4.407, 2.208], [7.742, 3.953, 0.452], [9.407, 10.088, 2.639], [7.59, 5.84, 8.695]], "Ta": [[0.89, 7.608, 2.902], [6.283, 5.498, 4.714], [1.542, 10.321, 4.356], [6.268, 10.304, 1.158], [3.151, 10.564, 7.655], [2.857, 7.094, 9.403]]}}, "run_times": ["a learned potential's quench at 7 K/ps in LAMMPS, 4 melts to a run, 4 runs (401 atoms): 3,290 to 3,663 s each on 4 vCPUs (AMD EPYC).", "a learned potential's quench of 6 small cells in LAMMPS (80 atoms): 187 s on 4 vCPUs (AMD EPYC).", "r²SCAN relaxation, 6 runs (80 to 83 atoms): 44 to 101 s each on 16 vCPUs (AMD EPYC).", "r²SCAN single point, 6 runs (80 to 83 atoms): 10 to 14 s each on 16 vCPUs (AMD EPYC, Intel Xeon).", "HSE06 single point, 6 runs (80 to 83 atoms): 16 to 25 s each on 16 vCPUs (AMD EPYC, Intel Xeon)."]}